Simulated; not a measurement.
{"series": "N at the Σ5 (001) twist boundary of fcc metals", "what_changes": "the host", "about": "These values are gathered from the members' own records, and the series may have further members that aren't given here. A pair of members is compared in the methods that have both. The methods disagree on it if two put it in opposite orders, each by more than any stated margin, and it's otherwise too close to tell if one is within that margin. Signs are counted likewise. A percentage is null where the mean size is within the margin. Agreement between methods doesn't show that they're right.", "quantities": [{"quantity": "segregation energy, in eV: the guest's lowest form at the boundary less its lowest in the bulk, so negative where it's bound", "methods_and_checks": ["r²SCAN relaxations, from a learned potential's search, with the other methods as single points on those structures, scaled to their own lattices. They're at 0 K, with one guest in a small periodic cell. In our tests on 14 cases in metals, twice the area moved the lowest segregation energy by 0.04 eV on average (6% of the mean size, and at most 0.20 eV), and the change in the work of separation by 0.05 eV on average (5% of the mean size, and at most 0.39 eV). Harder searches on other potentials found a form over 0.05 eV lower, in the bulk or at the boundary, in none of 40 random cases, and on the faces in 1 of 40. This sort missed its lab check, of segregation energies in metals. Differences between guests' enthalpies in one metal were off by 0.43 eV, or 139% of their measured size. The median of three of our higher-energy boundaries stood for a polycrystal. Ours is the lowest site's energy at 0 K, while a measurement is made hot, and averages over many sites."], "members": [{"member": "Cu", "r²SCAN": -0.64, "PBEsol": -0.65, "RPBE": -0.47}, {"member": "Rh", "r²SCAN": -1.03, "PBEsol": -0.96, "RPBE": -0.93}, {"member": "Ir", "r²SCAN": -1.57, "PBEsol": -1.7, "RPBE": -1.48}], "agreement": {"margin": 0.05, "all methods": {"on_each_member's_sign": {"agree": 3, "disagree": 0}, "on_each_pair's_order": {"agree": 3, "disagree": 0}}, "PBEsol against r²SCAN": {"on_each_member's_sign": {"agree": 3, "disagree": 0}, "on_each_pair's_order": {"agree": 3, "disagree": 0}, "mean_difference": -0.0233, "mean_absolute_difference_as_percent_of_the_mean_size": 6.5, "mean_absolute_difference_in_changes_between_members_as_percent_of_their_mean_size": 21.5}, "RPBE against r²SCAN": {"on_each_member's_sign": {"agree": 3, "disagree": 0}, "on_each_pair's_order": {"agree": 3, "disagree": 0}, "mean_difference": 0.12, "mean_absolute_difference_as_percent_of_the_mean_size": 11.1, "mean_absolute_difference_in_changes_between_members_as_percent_of_their_mean_size": 8.6}}}, {"quantity": "change in the ideal work of separation, in eV for each guest, when the boundary is parted into two free faces, with the guest in its lowest form on or just under either face", "methods_and_checks": ["r²SCAN relaxations, from a learned potential's search, with the other methods as single points on those structures, scaled to their own lattices. They're at 0 K, with one guest in a small periodic cell. In our tests on 14 cases in metals, twice the area moved the lowest segregation energy by 0.04 eV on average (6% of the mean size, and at most 0.20 eV), and the change in the work of separation by 0.05 eV on average (5% of the mean size, and at most 0.39 eV). Harder searches on other potentials found a form over 0.05 eV lower, in the bulk or at the boundary, in none of 40 random cases, and on the faces in 1 of 40. This sort passed its lab check, of the sign of a guest's effect on cohesion in metals. Most of those measurements are loose, and the size of the change is unchecked."], "members": [{"member": "Cu", "r²SCAN": -0.99, "PBEsol": -1.0, "RPBE": -0.94}, {"member": "Rh", "r²SCAN": -1.33, "PBEsol": -1.45, "RPBE": -1.24}, {"member": "Ir", "r²SCAN": -1.45, "PBEsol": -1.55, "RPBE": -1.43}], "agreement": {"margin": 0.05, "all methods": {"on_each_member's_sign": {"agree": 3, "disagree": 0}, "on_each_pair's_order": {"agree": 3, "disagree": 0}}, "PBEsol against r²SCAN": {"on_each_member's_sign": {"agree": 3, "disagree": 0}, "on_each_pair's_order": {"agree": 3, "disagree": 0}, "mean_difference": -0.0767, "mean_absolute_difference_as_percent_of_the_mean_size": 6.1, "mean_absolute_difference_in_changes_between_members_as_percent_of_their_mean_size": 23.9}, "RPBE against r²SCAN": {"on_each_member's_sign": {"agree": 3, "disagree": 0}, "on_each_pair's_order": {"agree": 3, "disagree": 0}, "mean_difference": 0.0533, "mean_absolute_difference_as_percent_of_the_mean_size": 4.2, "mean_absolute_difference_in_changes_between_members_as_percent_of_their_mean_size": 15.2}}}]}